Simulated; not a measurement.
{"material": "R-3m Ti₈C₅(01-12) on I4/mmm Sr₃Ti₂O₇(001)", "family": "metals on semiconductors and insulators", "design": {"substrate": "Sr3Ti2O7", "film": "Ti8C5", "fit": 1}, "method": "One abrupt interface between two stoichiometric slabs in vacuum, at 0 K, with the film strained to the substrate. Indices are on the axes of each space group's standard setting. Each crystal was relaxed beforehand in r²SCAN+rVV10 in VASP. The learned potential PET-MAD ranked its faces and endings, and with D3 chose the arrangement, and but for magnetic metals and some other magnets set the film's thinning and inner displacements and each slab's far face, which DFT holds as they are. r²SCAN+rVV10 in our DFT code (PAW, 480 eV, dipole correction) relaxed up to 6 Å on each side of the interface, and the same atoms of each slab alone, for up to three pairs of endings. The values are those of the pair with the highest work of separation less the cost of its two cuts, which is the potential's less what the bare slabs gain in DFT. Band edges are those of the unstrained bulk crystals in HSE06, plus any spin–orbit shift from r²SCAN in VASP, lined up by the atoms' potentials in each slab's middle, and followed to the interface along any field there.", "check_against_measurements": {"summary": "The barriers were compared with published measurements on 249 pairs, whatever face was measured and with a pair's two barriers related by its measured gap, and were 0.45 eV off for electrons and 0.53 for holes (root mean square), with the largest misses on wide gaps. Their differences between two substrates under one metal beat predicting none, though for electrons only narrowly without the gaps of over 5 eV, but those between two metals on one substrate didn't: they were 0.44 eV off against 0.38, though 70% of those measured at 0.2 eV or more had the right sign. The works were compared with those of 62 pairs, mostly from liquid drops on ceramics or glass and then raised by 28% (the median by which the solid metals' calculated surface energies exceed their liquids' measured surface tensions), and were 0.76 J/m² too high on average, most of all on nitrides, SiC and diamond, and their differences were worse than predicting none (1.04 against 0.54 J/m²). The dipole is unchecked. Where two metals' barriers were calculated to differ by 0.65 eV or more, the measured difference was typically a third of that, so a ranking of metals is the calculation's, and may not hold in real contacts. The 25 electron barriers that were calculated at 0.6 eV or less, with 1.5 eV or more for holes, were 0.5 eV too low on average. About a fifth of the library was added after this comparison: most of its magnets, ordered alloys and semimetals, every crystal of over 24 atoms, and those with Pr, Nd or a noble gas. Eleven electron barriers with those metals, seven of them Cr's, were then 0.77 eV off, or 0.43 without Cr on BN, which was 2.2 eV too low. Three more were stopped unfinished.", "properties": {"electron barrier": {"bar": "missed, with an error in a change of substrate of 0.63 eV, against a bar of 0.40 and 1.31 for predicting no change", "least_change_taken_as_resolved": "0.65 eV"}, "hole barrier": {"bar": "missed, with an error in a change of substrate of 0.80 eV, against a bar of 0.40 and 1.71 for predicting no change", "least_change_taken_as_resolved": "0.8 eV"}}, "failed": {"a barrier's change between two metals on one substrate": "an error of 0.44 eV, against a bar of 0.40 and 0.38 for predicting no change", "work of separation": "an error in a change of 1.04 J/m², against a bar of 0.45 and 0.54 for predicting no change"}}, "known_limit": "Against measurements of liquid metals on crystals with a gap, this method's works of separation did worse than predicting no change. They are those of ideal, clean faces, and can be many times the measured ones, above all on diamond, SiC and nitrides. Our DFT code often warns that a k-mesh, which is shifted off Γ, lacks the crystal's symmetry. For 107 bulk crystals with that warning, the HSE06 gaps were within 0.1 eV of VASP's. Its effect on the slabs is untested.", "warnings": ["Nothing tests how far the two crystals would react in time, or whether this interface could be grown. Other faces, endings or oxygen contents can give very different values."], "caution": "Some of these results are doubtful; see the notes after them.", "substrate": {"formula": "Sr3Ti2O7", "space_group": "I4/mmm", "lattice_lengths_A": [3.896, 3.896, 20.329], "face": "(001)", "cells_in_the_ending": 1, "outer_planes_before_relaxing": "SrO, TiO₂ at 2.0 Å", "on_the_relaxed_bare_face": "each element's outermost atom lies at a depth of 0.0 Å for O, 0.2 Å for Sr and 1.9 Å for Ti", "hse06_gap_eV": 3.45, "r2scan_rvv10_gap_without_spin_orbit_coupling_eV": 2.35, "spin_orbit_coupling_included": true, "bare_ionisation_energy_eV": 4.76, "bare_electron_affinity_eV": 1.31}, "film": {"formula": "Ti8C5", "space_group": "R-3m", "lattice_lengths_A": [6.117, 6.117, 14.826], "face": "(01-12)", "cells_in_the_ending": 1, "outer_planes_before_relaxing": "Ti₄C₂, Ti₄C₃ at 2.2 Å", "on_the_relaxed_bare_face": "each element's outermost atom lies at a depth of 0.0 Å for C and 0.1 Å for Ti", "note": "The lattice lengths are the unstrained crystal's, and the bare levels the strained film's.", "bare_work_function_eV": 3.63}, "fit": "2 cells of Ti₈C₅(01-12) on 5 of Sr₃Ti₂O₇(001), with [20-2-1] along [2-10], in 75.9 Å² and 198 atoms; the film is strained by +1.4% and +0.7% in the plane and −1.0% along its normal", "values": {"electron_barrier_eV": -0.14, "hole_barrier_eV": 3.6, "work_of_separation_J_per_m2": 1.26, "shortest_distance_across_A": 1.9, "interface_dipole_eV": 2.47}, "standard_errors": {"electron_barrier_eV": 0.2, "hole_barrier_eV": 0.2, "interface_dipole_eV": 0.2}, "definitions": {"electron_barrier_eV": "The substrate's conduction edge less the Fermi level.", "hole_barrier_eV": "The Fermi level less the substrate's valence edge.", "work_of_separation_J_per_m2": "The energy to part the interface into two relaxed slabs, with the film still strained.", "shortest_distance_across_A": "The shortest distance between an atom of the substrate and one of the film.", "interface_dipole_eV": "How far joining raises the film's levels against the substrate's, from where a common vacuum level puts them.", "standard_errors": "Rough allowances for tied endings, a field in a slab, charge in r²SCAN's bands or a semimetal's gap on the k-mesh. They aren't statistical, and leave out the method's own error."}, "search": ["the learned potential PET-MAD, with D3's dispersion, relaxed 32 placings of 2 pairs of endings, and has a work of separation of 1.60 J/m² for this one", "Sr₃Ti₂O₇ ends, before relaxing and in one cell of its face, in SrO, TiO₂ at 2.0 Å", "Ti₈C₅ ends, before relaxing and in one cell of its face, in Ti₄C₂, Ti₄C₃ at 2.2 Å"], "other_endings": ["in the same DFT with Ti₈C₅ ending in Ti₄C₃, Ti₄C₂ at 2.2 Å, which ranks 0.18 J/m² behind: electron barrier 0.26 eV, hole barrier 3.20 eV, dipole +2.50 eV and work of separation 1.09 J/m², with a bare work function of 4.06 eV for Ti₈C₅ and Ti–O nearest across (its joined cell's furthest atom, of Ti, moved 0.54 Å; less sure, for charge in r²SCAN's own bands)"], "bonding": "shortest distance across 1.90 Å (Ti–O, the film's atom first); contacts within 1.17 times their covalent radii and 0.7 Å of both atoms' shortest: Ti–O 6.6 per nm² at 1.90–2.00 Å, C–Sr 5.3 per nm² at 2.82–3.12 Å, Ti–Sr 4.0 per nm² at 3.28–3.94 Å", "structure": {"cell_A": [[3.896, 7.792, 0.0], [-7.792, 3.896, 0.0], [0.0, 0.0, 44.8]], "symbols": "O Sr Ti O O Sr O O O Ti Sr O O Sr Ti O O Sr O O O Ti Sr O O Sr Ti O O Sr O O O Ti Sr O O Sr Ti O O Sr O O O Ti Sr O O Sr Ti O O Sr O O O Ti Sr O O Sr Ti O O Sr O O O Ti Sr O O Sr Ti O O Sr O O O Ti Sr O O Sr Ti O O Sr O O O Ti Sr O O Sr Ti O O Sr O O O Ti Sr O O Sr Ti O O Sr O O O Ti Sr O Ti Ti C C C Ti Ti Ti Ti C C Ti Ti Ti Ti C C C Ti Ti Ti Ti C C Ti Ti Ti Ti C C C Ti Ti Ti Ti C C Ti Ti Ti Ti C C C Ti Ti Ti Ti C C Ti Ti Ti Ti C C C Ti Ti Ti Ti C C Ti Ti Ti Ti C C C Ti Ti Ti Ti C C Ti Ti", "substrate_atoms": 120, "positions_from_the_learned_potential_A": [[-0.0, 7.79, 6.76], [-1.94, 5.85, 6.96], [-3.89, 3.9, 8.67], [-0.0, 5.84, 8.71], [-1.95, 7.79, 8.71], [-1.94, 5.85, 10.69], [-3.9, 3.89, 10.68], [-3.9, 5.84, 12.62], [-1.95, 3.9, 12.62], [-3.9, 3.9, 12.65], [-1.95, 5.84, 14.42], [-3.9, 3.9, 14.61], [-1.95, 5.84, 16.89], [-3.9, 3.9, 17.08], [-1.95, 5.84, 18.85], [-1.95, 7.79, 18.88], [-0.0, 5.84, 18.88], [-3.85, 3.96, 20.83], [-1.89, 5.9, 20.88], [-1.93, 3.87, 22.75], [-3.89, 5.84, 22.73], [-1.94, 5.84, 22.91], [-3.81, 3.91, 24.57], [-2.07, 5.66, 24.8], [-3.9, 3.89, 6.76], [-1.94, 9.74, 6.96], [-3.89, 7.79, 8.67], [-0.0, 9.74, 8.71], [-5.85, 3.89, 8.71], [-1.94, 9.74, 10.69], [-3.9, 7.79, 10.68], [-3.9, 9.74, 12.62], [-1.95, 7.79, 12.62], [-3.9, 7.79, 12.65], [-1.95, 9.74, 14.42], [-3.9, 7.79, 14.61], [-1.95, 9.74, 16.89], [-3.9, 7.79, 17.08], [-1.95, 9.74, 18.85], [-5.84, 3.9, 18.88], [-0.0, 9.74, 18.88], [-3.9, 7.68, 20.79], [-1.96, 9.69, 20.87], [-1.96, 7.83, 23.02], [-3.87, 9.74, 23.05], [-1.96, 9.72, 22.66], [-3.96, 7.61, 24.6], [-5.11, 2.8, 26.25], [-3.9, 7.79, 6.76], [-5.84, 5.85, 6.96], [-7.79, 3.9, 8.67], [-3.9, 5.84, 8.71], [1.95, 3.89, 8.71], [-5.84, 5.85, 10.69], [3.89, 7.79, 10.68], [0.0, 1.95, 12.62], [-5.84, 3.9, 12.62], [0.0, 0.0, 12.65], [-5.84, 5.84, 14.42], [-7.79, 3.9, 14.61], [-5.84, 5.84, 16.89], [0.0, 0.0, 17.08], [-5.84, 5.84, 18.85], [1.95, 3.9, 18.88], [-3.9, 5.84, 18.88], [0.03, 0.1, 20.78], [-5.86, 5.84, 20.82], [-5.83, 3.85, 22.88], [-0.03, 1.93, 22.74], [-5.85, 5.85, 22.84], [-7.65, 4.02, 24.65], [-5.92, 5.97, 24.67], [3.89, 7.79, 6.76], [1.96, 5.85, 6.96], [0.01, 3.9, 8.67], [-3.9, 9.74, 8.71], [1.95, 7.79, 8.71], [1.95, 5.85, 10.69], [-0.0, 3.89, 10.68], [0.0, 5.84, 12.62], [-5.84, 7.79, 12.62], [0.0, 3.9, 12.65], [1.95, 5.84, 14.42], [0.0, 3.9, 14.61], [1.95, 5.84, 16.89], [0.0, 3.9, 17.08], [1.95, 5.84, 18.85], [1.95, 7.79, 18.88], [-3.9, 9.74, 18.88], [-0.03, 3.87, 20.83], [1.98, 5.94, 20.87], [1.96, 3.97, 22.81], [0.07, 5.88, 22.97], [1.99, 5.87, 22.66], [-0.08, 3.88, 24.57], [-4.0, 9.59, 26.24], [-0.0, 3.89, 6.76], [-1.94, 1.95, 6.96], [0.01, 7.79, 8.67], [-0.0, 1.95, 8.71], [-1.95, 3.89, 8.71], [-1.94, 1.95, 10.69], [-0.0, 7.79, 10.68], [-3.9, 1.95, 12.62], [1.95, 7.79, 12.62], [0.0, 7.79, 12.65], [-1.95, 1.95, 14.42], [0.0, 7.79, 14.61], [-1.95, 1.95, 16.89], [0.0, 7.79, 17.08], [-1.95, 1.95, 18.85], [-1.95, 3.9, 18.88], [-0.0, 1.95, 18.88], [-0.02, 7.77, 20.78], [-2.02, 1.85, 20.91], [1.98, 7.76, 23.11], [-0.04, 9.7, 23.01], [-1.94, 1.93, 22.82], [0.01, 7.79, 24.66], [-1.8, 2.14, 25.05], [-0.69, 4.19, 37.87], [-3.49, 3.26, 37.87], [-2.58, 5.22, 38.03], [-0.65, 9.17, 38.04], [-1.62, 2.34, 37.97], [-4.5, 6.31, 37.89], [-1.7, 7.24, 37.89], [-1.59, 2.24, 35.83], [-2.62, 5.33, 35.83], [-4.54, 6.22, 35.84], [-1.62, 7.19, 35.84], [-0.62, 9.05, 35.82], [-5.54, 4.36, 35.82], [-4.57, 6.14, 33.75], [-1.55, 7.15, 33.75], [-0.64, 9.13, 33.72], [-2.58, 5.22, 33.73], [-5.51, 4.25, 33.72], [-0.6, 4.31, 33.68], [-3.62, 3.32, 33.68], [-5.47, 4.16, 31.63], [-0.65, 9.23, 31.6], [-0.63, 4.23, 31.57], [-3.54, 3.28, 31.59], [-2.53, 5.12, 31.57], [-1.63, 2.37, 31.51], [-0.66, 4.13, 29.44], [-3.46, 3.25, 29.49], [-2.53, 5.23, 29.39], [-0.63, 9.14, 29.5], [-1.6, 2.28, 29.36], [-4.45, 6.21, 29.45], [-1.66, 7.22, 29.5], [-3.56, 8.15, 27.5], [-2.52, 5.49, 27.3], [-4.47, 6.18, 27.25], [-1.6, 7.32, 27.28], [1.38, 3.03, 27.46], [-5.49, 4.23, 27.43], [-2.63, 10.04, 37.87], [2.36, 5.21, 37.87], [3.26, 7.17, 38.03], [1.29, 3.32, 38.04], [-3.57, 8.18, 37.97], [1.34, 8.25, 37.89], [0.25, 1.4, 37.89], [-3.54, 8.08, 35.83], [3.22, 7.28, 35.83], [1.31, 8.17, 35.84], [0.33, 1.35, 35.84], [1.33, 3.21, 35.82], [0.3, 6.31, 35.82], [1.28, 8.09, 33.75], [0.4, 1.3, 33.75], [1.31, 3.28, 33.72], [3.26, 7.17, 33.73], [0.34, 6.2, 33.72], [-2.55, 10.15, 33.68], [2.22, 5.27, 33.68], [0.36, 6.09, 31.6], [1.27, 3.34, 31.59], [-2.58, 10.09, 31.63], [2.28, 5.2, 31.62], [3.28, 7.06, 31.61], [-3.58, 8.21, 31.61], [-2.62, 10.03, 29.59], [2.34, 5.14, 29.56], [3.23, 7.13, 29.52], [1.33, 3.17, 29.46], [-3.56, 8.13, 29.54], [1.34, 8.21, 29.46], [0.24, 1.29, 29.43], [-1.55, 1.99, 27.04], [3.18, 7.07, 27.49], [1.27, 8.03, 27.25], [0.36, 1.14, 27.25], [-0.62, 9.12, 27.49], [0.24, 6.3, 27.66]], "relaxed_positions_A": [[-0.0, 7.79, 6.76], [-1.94, 5.85, 6.96], [-3.89, 3.9, 8.67], [-0.0, 5.84, 8.71], [-1.95, 7.79, 8.71], [-1.94, 5.85, 10.69], [-3.9, 3.89, 10.68], [-3.9, 5.84, 12.62], [-1.95, 3.9, 12.62], [-3.9, 3.9, 12.65], [-1.95, 5.84, 14.42], [-3.9, 3.9, 14.61], [-1.95, 5.84, 16.89], [-3.9, 3.9, 17.08], [-1.95, 5.84, 18.85], [-1.95, 7.79, 18.88], [0.0, 5.84, 18.88], [-3.85, 3.97, 20.82], [-1.89, 5.9, 20.87], [-1.94, 3.86, 22.72], [-3.9, 5.84, 22.71], [-1.94, 5.83, 22.88], [-3.8, 3.91, 24.56], [-2.07, 5.65, 24.77], [-3.9, 3.89, 6.76], [-1.94, 9.74, 6.96], [-3.89, 7.79, 8.67], [-0.0, 9.74, 8.71], [-5.85, 3.89, 8.71], [-1.94, 9.74, 10.69], [-3.9, 7.79, 10.68], [-3.9, 9.74, 12.62], [-1.95, 7.79, 12.62], [-3.9, 7.79, 12.65], [-1.95, 9.74, 14.42], [-3.9, 7.79, 14.61], [-1.95, 9.74, 16.89], [-3.9, 7.79, 17.08], [-1.95, 9.74, 18.85], [-5.84, 3.9, 18.88], [0.0, 9.74, 18.88], [-3.9, 7.68, 20.79], [-1.97, 9.69, 20.88], [-1.97, 7.83, 23.01], [-3.88, 9.74, 23.1], [-1.97, 9.73, 22.67], [-3.96, 7.58, 24.62], [-5.12, 2.78, 26.24], [-3.9, 7.79, 6.76], [-5.84, 5.85, 6.96], [-7.79, 3.9, 8.67], [-3.9, 5.84, 8.71], [1.95, 3.89, 8.71], [-5.84, 5.85, 10.69], [3.89, 7.79, 10.68], [0.0, 1.95, 12.62], [-5.84, 3.9, 12.62], [0.0, 0.0, 12.65], [-5.84, 5.84, 14.42], [-7.79, 3.9, 14.61], [-5.84, 5.84, 16.89], [0.0, 0.0, 17.08], [-5.84, 5.84, 18.85], [1.95, 3.9, 18.88], [-3.9, 5.84, 18.88], [0.03, 0.09, 20.77], [-5.87, 5.84, 20.82], [-5.83, 3.84, 22.88], [-0.04, 1.92, 22.74], [-5.84, 5.85, 22.82], [-7.66, 4.04, 24.66], [-5.92, 5.95, 24.65], [3.89, 7.79, 6.76], [1.96, 5.85, 6.96], [0.01, 3.9, 8.67], [-3.9, 9.74, 8.71], [1.95, 7.79, 8.71], [1.95, 5.85, 10.69], [-0.0, 3.89, 10.68], [0.0, 5.84, 12.62], [-5.84, 7.79, 12.62], [0.0, 3.9, 12.65], [1.95, 5.84, 14.42], [0.0, 3.9, 14.61], [1.95, 5.84, 16.89], [0.0, 3.9, 17.08], [1.95, 5.84, 18.85], [1.95, 7.79, 18.88], [-3.9, 9.74, 18.88], [-0.02, 3.88, 20.82], [2.0, 5.96, 20.88], [1.96, 3.97, 22.8], [0.07, 5.88, 22.94], [1.99, 5.87, 22.68], [-0.09, 3.86, 24.54], [-3.96, 9.58, 26.27], [-0.0, 3.89, 6.76], [-1.94, 1.95, 6.96], [0.01, 7.79, 8.67], [-0.0, 1.95, 8.71], [-1.95, 3.89, 8.71], [-1.94, 1.95, 10.69], [-0.0, 7.79, 10.68], [-3.9, 1.95, 12.62], [1.95, 7.79, 12.62], [0.0, 7.79, 12.65], [-1.95, 1.95, 14.42], [0.0, 7.79, 14.61], [-1.95, 1.95, 16.89], [0.0, 7.79, 17.08], [-1.95, 1.95, 18.85], [-1.95, 3.9, 18.88], [0.0, 1.95, 18.88], [-0.03, 7.76, 20.77], [-2.04, 1.82, 20.92], [1.97, 7.76, 23.13], [-0.06, 9.69, 23.04], [-1.95, 1.92, 22.79], [-0.02, 7.77, 24.67], [-1.81, 2.18, 25.11], [-0.68, 4.21, 37.95], [-3.48, 3.28, 37.95], [-2.58, 5.24, 38.11], [-0.65, 9.19, 38.11], [-1.62, 2.35, 38.05], [-4.5, 6.32, 37.97], [-1.7, 7.26, 37.97], [-1.59, 2.26, 35.9], [-2.61, 5.35, 35.91], [-4.53, 6.24, 35.92], [-1.61, 7.21, 35.92], [-0.61, 9.07, 35.9], [-5.54, 4.38, 35.9], [-4.56, 6.16, 33.82], [-1.54, 7.16, 33.82], [-0.63, 9.14, 33.8], [-2.58, 5.24, 33.8], [-5.5, 4.27, 33.79], [-0.6, 4.33, 33.76], [-3.62, 3.34, 33.76], [-5.47, 4.18, 31.7], [-0.64, 9.23, 31.66], [-0.62, 4.24, 31.64], [-3.54, 3.29, 31.65], [-2.53, 5.13, 31.64], [-1.62, 2.39, 31.59], [-0.64, 4.14, 29.51], [-3.45, 3.25, 29.53], [-2.52, 5.23, 29.45], [-0.61, 9.14, 29.55], [-1.59, 2.28, 29.44], [-4.44, 6.23, 29.49], [-1.64, 7.23, 29.53], [-3.53, 8.18, 27.53], [-2.53, 5.46, 27.37], [-4.46, 6.19, 27.3], [-1.58, 7.29, 27.32], [1.4, 3.05, 27.49], [-5.48, 4.22, 27.43], [-2.63, 10.05, 37.95], [2.36, 5.23, 37.95], [3.27, 7.19, 38.11], [1.3, 3.34, 38.11], [-3.57, 8.2, 38.05], [1.35, 8.27, 37.97], [0.25, 1.41, 37.97], [-3.54, 8.1, 35.9], [3.23, 7.29, 35.91], [1.31, 8.18, 35.92], [0.33, 1.37, 35.92], [1.34, 3.23, 35.9], [0.31, 6.33, 35.9], [1.28, 8.11, 33.82], [0.4, 1.32, 33.82], [1.32, 3.3, 33.8], [3.27, 7.19, 33.8], [0.34, 6.22, 33.79], [-2.55, 10.17, 33.76], [2.23, 5.29, 33.76], [0.37, 6.11, 31.69], [1.28, 3.35, 31.66], [-2.57, 10.1, 31.69], [2.29, 5.21, 31.68], [3.29, 7.08, 31.67], [-3.58, 8.22, 31.67], [-2.6, 10.03, 29.64], [2.36, 5.14, 29.62], [3.24, 7.14, 29.57], [1.34, 3.18, 29.52], [-3.54, 8.13, 29.62], [1.35, 8.22, 29.48], [0.25, 1.3, 29.45], [-1.56, 2.01, 27.08], [3.2, 7.04, 27.51], [1.28, 8.04, 27.29], [0.37, 1.16, 27.29], [-0.64, 9.15, 27.5], [0.27, 6.32, 27.6]], "largest_force_eV_per_A": 0.075}, "notes_on_the_results": {"warnings": ["The Fermi level has reached r²SCAN's own conduction band, whose carriers hold it back, so the barriers are less sure. The edges are read just behind the relaxed atoms.", "A negative barrier's size isn't reliable, since the edges were corrected after the charge had settled, and the k-mesh misses the band's extremum. It means that there is little or no barrier, and that the other is about the gap.", "The joined cell has rearranged, moving an atom of O in Sr₃Ti₂O₇ by 2.4 Å, and another search could end elsewhere.", "The crystals have begun to react or mix, and the values include that. These atoms have lost at least half of their shortest bonds to their own crystal, and are bonded to the other: 2 O of Sr₃Ti₂O₇ (from Ti to Ti)."]}, "run_times": ["structure search with the learned potential PET-MAD and D3 (198 atoms): 415 s on 16 vCPUs (Intel Xeon).", "r²SCAN+rVV10 potentials and edges of a bulk crystal in our DFT code (12 atoms): 9 s on 16 vCPUs (AMD EPYC).", "HSE06 band edges of a bulk crystal in our DFT code (12 atoms): 14 s on 16 vCPUs (AMD EPYC).", "r²SCAN+rVV10 relaxation of a slab in our DFT code, 5 runs (78 to 198 atoms): 82 to 1,499 s each on 16 vCPUs (Intel Xeon).", "r²SCAN+rVV10 single point of a slab in our DFT code, 2 runs (198 atoms): 430 to 435 s each on 60 vCPUs (Intel Xeon).", "r²SCAN+rVV10 single point of a slab in our DFT code, 3 runs (78 to 120 atoms): 59 to 113 s each on 16 vCPUs (AMD EPYC, Intel Xeon)."]}